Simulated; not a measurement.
{"formula": "PdZnAl4", "space_group": "I4_1/amd", "property": "plasma frequency and Fermi velocity", "method": {"name": "r²SCAN", "program": "The DFT code and BoltzTraP2 26.3.1", "known_error": "In our tests on 28 metals, its plasma frequencies missed the measured ones by 13% in the median and were mostly too high, most of all in the magnets Fe and FeSn, at 1.7 and 2.6 times the measured."}, "notes": ["BoltzTraP2 interpolated the bands from 657 irreducible k-points. The sums over the Fermi surface are at 300 K, without spin–orbit coupling. The plasma frequency is Drude's, unscreened. All electrons are taken to have one mean free path λ, which isn't calculated. Correlations that make electrons heavier are left out."], "values": {"plasma_frequency_eV": 6.8, "rms_fermi_velocity_1e5_m_per_s": 10.2, "resistivity_times_mean_free_path_1e-16_ohm_m2": 11.7, "lowest_plasma_frequency_eV": 6.69, "highest_plasma_frequency_eV": 7.0, "resistivity_times_mean_free_path_along_best_axis_1e-16_ohm_m2": 11.2, "resistivity_times_mean_free_path_along_worst_axis_1e-16_ohm_m2": 11.9}, "structure": {"origin_choice": 2, "cell": {"a": 5.896, "c": 11.838}, "sites": [["Pd", "4a", 0, 0.75, 0.125], ["Zn", "4b", 0, 0.25, 0.375], ["Al", "16f", 0.2457, 0, 0]], "relaxed_in": "r²SCAN", "starting_structure": "a guess, made by putting other elements into another crystal's structure, and relaxing or resizing it with learned potentials"}, "ground_state": {"method": "r²SCAN", "program": "dft", "energy_above_hull_meV_per_atom": 0, "magnetic_order": "none"}, "notes_on_the_results": {"notes": ["The plasma frequency is 6.69 eV in the ab plane and 7.00 along c, with a root mean square of 6.80. On their own k-mesh, these sums have 0.29 states per eV and atom at the Fermi level.", "The resistivity times λ is 11.9 × 10⁻¹⁶ Ω m² in the ab plane and 11.2 along c, with a harmonic mean of 11.7."]}, "run_times": {"this_property": ["r²SCAN single point with band energies (12 atoms, 245 k-points, bands at 46 k-points): 12 s on 4 vCPUs (AMD EPYC).", "r²SCAN single point with band energies, 6 runs (12 atoms, 245 k-points): from 8 s (bands at 105 k-points) to 15 s (bands at 657 k-points) on 16 vCPUs (AMD EPYC), summing to 76 s.", "BoltzTraP2, band interpolation and Boltzmann transport, 4 runs (12 atoms, 6 bands): from 12 s (46 irreducible k-points) to 13 s (657 irreducible k-points) on 4 vCPUs (AMD EPYC), summing to 50 s.", "Together these used 24 vCPU-minutes."]}}